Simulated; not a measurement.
{"series": "Wet etching by H₂O₂ with HF, as an oxidant, with 3 further water molecules: Si–Si bonds of a centre with OH in cages cut from silicon", "what_changes": "the site", "about": "These values are gathered from the members' own records, and the series may have further members that aren't given here. A pair of members is compared in the methods that have both. The methods disagree on it if two put it in opposite orders, each by more than any stated margin, and it's otherwise too close to tell if one is within that margin. Signs are counted likewise. A percentage is null where the mean size is within the margin. Agreement between methods doesn't show that they're right.", "quantities": [{"quantity": "the free-energy barrier at 25 °C, in kJ/mol, as the largest rise from the separate reactants, their complex or an intermediate", "methods_and_checks": ["Each cluster is a free molecule, whose name gives the bond that breaks after a dash, or as atoms 1 and 2 of its SMILES, and one step's rate isn't a film's etch rate. The functionals' values are def2-TZVPD single points by PySCF 2.15.1, in SMD water unless another continuum is named, on B3LYP-D4's structures, which a learned potential proposed, and with B3LYP-D4's vibrations. Any CCSD(T) is Psi4 1.11's DLPNO, with MP2's correction to the basis limit and ωB97M-V's solvation. The separate reactants are the cluster alone, and the etchant with its waters, each at 1 mol/L but for water, which is pure. Every method's barrier is along the path whose top is the lowest found by ωB97M-V, though it may start from a minimum beside that path, and every method's highest free energy is on that same path, which needn't be the lowest by the other methods. These calculations missed their check against measurements. ωB97M-V's barriers are 13 kJ/mol (17%) off on average for molecules in water, and order 49 of 53 clearly different pairs rightly, but its differences are about as far off as the measured ones are large. Against films' etch rates it's 27 kJ/mol (30%) off for Si, Ge and their compounds, and 44 (54%) too low for metals' oxides. It orders only 24 of 35 clear pairs of films rightly, and wrongly makes nitride faster than silica in dilute HF, and Ge slower than Si in H₂O₂.", "In our oxidations by peroxides, ωB97M-V is on average 14 kJ/mol (about 12% of the barrier) above CCSD(T) at 100 highest saddles whose O–O is over 1.7 Å, by up to 49, but on average level with it at 292 shorter ones. So a barrier with a long O–O is probably too high, and its choice between two mechanisms with unlike O–O lengths is unreliable.", "The products' complex is the lowest oxidised form that was found, which may lie further steps beyond the last saddle.", "The etchant's parts start together, and the cost of bringing them together from a dilute bath is left out."], "members": [{"member": "Si(OH)–Si at a corner of a ten-atom cage cut from silicon and capped with H, as on a (111) face", "note": "Oxidation in several steps. Its zero leaves out the coming together of HF and H₂O₂ from a dilute bath, whose free energy is +10 kJ/mol by ωB97M-V at 1 mol/L, from three waters round each.", "ωB97M-V": 103.3, "PBE0-D3(BJ)": 96.3, "LC-ωPBE-D3(BJ)": 125.5, "ωB97M-V in C-PCM": 106.0}, {"member": "Si(OH)₂–Si on an edge of a ten-atom cage cut from silicon and capped with H, as on a (100) face", "note": "Oxidation in several steps. Its zero leaves out the coming together of HF and H₂O₂ from a dilute bath, whose free energy is +10 kJ/mol by ωB97M-V at 1 mol/L, from three waters round each.", "ωB97M-V": 85.6, "PBE0-D3(BJ)": 71.7, "r²SCAN-D4": 57.7, "LC-ωPBE-D3(BJ)": 102.5, "ωB97M-V in C-PCM": 90.5}]}, {"quantity": "the path's highest free energy above the separate reactants at 25 °C, in kJ/mol", "methods_and_checks": ["Each cluster is a free molecule, whose name gives the bond that breaks after a dash, or as atoms 1 and 2 of its SMILES, and one step's rate isn't a film's etch rate. The functionals' values are def2-TZVPD single points by PySCF 2.15.1, in SMD water unless another continuum is named, on B3LYP-D4's structures, which a learned potential proposed, and with B3LYP-D4's vibrations. Any CCSD(T) is Psi4 1.11's DLPNO, with MP2's correction to the basis limit and ωB97M-V's solvation. The separate reactants are the cluster alone, and the etchant with its waters, each at 1 mol/L but for water, which is pure. Every method's barrier is along the path whose top is the lowest found by ωB97M-V, though it may start from a minimum beside that path, and every method's highest free energy is on that same path, which needn't be the lowest by the other methods. These calculations missed their check against measurements. ωB97M-V's barriers are 13 kJ/mol (17%) off on average for molecules in water, and order 49 of 53 clearly different pairs rightly, but its differences are about as far off as the measured ones are large. Against films' etch rates it's 27 kJ/mol (30%) off for Si, Ge and their compounds, and 44 (54%) too low for metals' oxides. It orders only 24 of 35 clear pairs of films rightly, and wrongly makes nitride faster than silica in dilute HF, and Ge slower than Si in H₂O₂.", "In our oxidations by peroxides, ωB97M-V is on average 14 kJ/mol (about 12% of the barrier) above CCSD(T) at 100 highest saddles whose O–O is over 1.7 Å, by up to 49, but on average level with it at 292 shorter ones. So a barrier with a long O–O is probably too high, and its choice between two mechanisms with unlike O–O lengths is unreliable.", "The products' complex is the lowest oxidised form that was found, which may lie further steps beyond the last saddle.", "The etchant's parts start together, and the cost of bringing them together from a dilute bath is left out."], "members": [{"member": "Si(OH)–Si at a corner of a ten-atom cage cut from silicon and capped with H, as on a (111) face", "ωB97M-V": 103.3, "PBE0-D3(BJ)": 96.3, "LC-ωPBE-D3(BJ)": 125.5, "ωB97M-V in C-PCM": 106.0}, {"member": "Si(OH)₂–Si on an edge of a ten-atom cage cut from silicon and capped with H, as on a (100) face", "ωB97M-V": 85.6, "PBE0-D3(BJ)": 71.7, "r²SCAN-D4": 57.7, "LC-ωPBE-D3(BJ)": 102.5, "ωB97M-V in C-PCM": 90.5}]}]}